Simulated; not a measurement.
{"material": "P6/mmm YSi₂(11-20) on I4/mcm AgAuF₄(112)", "family": "metals on semiconductors and insulators", "design": {"substrate": "AgAuF4", "film": "YSi2 P6/mmm", "fit": 1}, "method": "Our DFT code. r²SCAN+rVV10 with PAW at 480 eV and a dipole correction, on two stoichiometric slabs that meet at one interface, in vacuum. A metal's slab is about 12 Å thick, and another's about 18 to 22 Å, or less in the densest crystals. The learned potential PET-MAD, with D3, thins the strained film, relaxes each slab's far face, and searches the placings of a few stored endings. It moves a magnetic metal, and some other magnets, only as a whole, and those thin as a usual metal does. For up to three pairs of endings, DFT then relaxes up to 6 Å on each side of the interface, with the rest of the film rigid, and the same atoms of each slab alone. The values are those of the pair with the highest work of separation less the cost of its two cuts, which is the potential's less what the bare slabs gain in DFT. Band edges are the unstrained bulk crystals' in HSE06, plus spin–orbit shifts from r²SCAN in VASP where an element is as heavy as Cu (in a magnet, only with Se, Br, Te or I). They are lined up by the atoms' potentials in each slab's middle, and followed to the interface along any field there. Where a metal's carriers enter r²SCAN's own bands, they are read just behind the relaxed atoms. The crystals were relaxed once beforehand in VASP's r²SCAN+rVV10, and PET-MAD ranked their faces.", "check_against_measurements": {"summary": "The barriers were compared with published measurements on 249 pairs, whatever face was measured and with a pair's two barriers related by its measured gap, and were 0.45 eV off for electrons and 0.53 for holes (root mean square), with the largest misses on wide gaps. Their differences between two substrates under one metal beat predicting none, though for electrons only narrowly without the gaps of over 5 eV, but those between two metals on one substrate didn't: they were 0.44 eV off against 0.38, though 70% of those measured at 0.2 eV or more had the right sign. The works were compared with those of 62 pairs, mostly from liquid drops on ceramics or glass and then raised by 28% (the median by which the solid metals' calculated surface energies exceed their liquids' measured surface tensions), and were 0.76 J/m² too high on average, most of all on nitrides, SiC and diamond, and their differences were worse than predicting none (1.04 against 0.54 J/m²). The dipole is unchecked. Where two metals' barriers were calculated to differ by 0.65 eV or more, the measured difference was typically a third of that, so a ranking of metals is the calculation's, and may not hold in real contacts. The 25 electron barriers that were calculated at 0.6 eV or less, with 1.5 eV or more for holes, were 0.5 eV too low on average. About a fifth of the library was added after this comparison: most of its magnets, ordered alloys and semimetals, every crystal of over 24 atoms, and those with Pr, Nd or a noble gas. Eleven electron barriers with those metals, seven of them Cr's, were then 0.77 eV off, or 0.43 without Cr on BN, which was 2.2 eV too low. Three more were stopped unfinished.", "properties": {"electron barrier": {"bar": "missed, with an error in a change of substrate of 0.63 eV, against a bar of 0.40 and 1.31 for predicting no change", "least_change_taken_as_resolved": "0.65 eV"}, "hole barrier": {"bar": "missed, with an error in a change of substrate of 0.80 eV, against a bar of 0.40 and 1.71 for predicting no change", "least_change_taken_as_resolved": "0.8 eV"}}, "failed": {"a barrier's change between two metals on one substrate": "an error of 0.44 eV, against a bar of 0.40 and 0.38 for predicting no change", "work of separation": "an error in a change of 1.04 J/m², against a bar of 0.45 and 0.54 for predicting no change"}}, "known_limit": "Against measurements of liquid metals on crystals with a gap, this method's works of separation did worse than predicting no change. They are those of ideal, clean faces, and can be many times the measured ones, above all on diamond, SiC and nitrides. Our DFT code often warns that a k-mesh, which is shifted off Γ, lacks the crystal's symmetry. For 107 bulk crystals with that warning, the HSE06 gaps were within 0.1 eV of VASP's. Its effect on the slabs is untested.", "no_result": "In the learned potential PET-MAD the two crystals' atoms mix at once, so the search found no abrupt interface.", "run_times": ["HSE06 band edges of a bulk crystal in our DFT code (12 atoms): 8 s on 16 vCPUs (AMD EPYC).", "r²SCAN+rVV10 potentials and edges of a bulk crystal in our DFT code (12 atoms): 5 s on 16 vCPUs (AMD EPYC)."]}